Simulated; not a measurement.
{"material": "Fm-3m Ni(111) on R-3m RbNdS₂(0001)", "family": "metals on semiconductors and insulators", "design": {"substrate": "RbNdS2", "film": "Ni", "fit": 1}, "method": "One abrupt interface between two stoichiometric slabs in vacuum, at 0 K, with the film strained to the substrate. Indices are on the axes of each space group's standard setting. Each crystal was relaxed beforehand in r²SCAN+rVV10 in VASP. The learned potential PET-MAD ranked its faces and endings, and with D3 chose the arrangement, and but for magnetic metals and some other magnets set the film's thinning and inner displacements and each slab's far face, which DFT holds as they are. r²SCAN+rVV10 in our DFT code (PAW, 480 eV, dipole correction) relaxed up to 6 Å on each side of the interface, and the same atoms of each slab alone, for up to three pairs of endings. The values are those of the pair with the highest work of separation less the cost of its two cuts, which is the potential's less what the bare slabs gain in DFT. Band edges are those of the unstrained bulk crystals in HSE06, plus any spin–orbit shift from r²SCAN in VASP, lined up by the atoms' potentials in each slab's middle, and followed to the interface along any field there.", "check_against_measurements": {"summary": "The barriers were compared with published measurements on 249 pairs, whatever face was measured and with a pair's two barriers related by its measured gap, and were 0.45 eV off for electrons and 0.53 for holes (root mean square), with the largest misses on wide gaps. Their differences between two substrates under one metal beat predicting none, though for electrons only narrowly without the gaps of over 5 eV, but those between two metals on one substrate didn't: they were 0.44 eV off against 0.38, though 70% of those measured at 0.2 eV or more had the right sign. The works were compared with those of 62 pairs, mostly from liquid drops on ceramics or glass and then raised by 28% (the median by which the solid metals' calculated surface energies exceed their liquids' measured surface tensions), and were 0.76 J/m² too high on average, most of all on nitrides, SiC and diamond, and their differences were worse than predicting none (1.04 against 0.54 J/m²). The dipole is unchecked. Where two metals' barriers were calculated to differ by 0.65 eV or more, the measured difference was typically a third of that, so a ranking of metals is the calculation's, and may not hold in real contacts. The 25 electron barriers that were calculated at 0.6 eV or less, with 1.5 eV or more for holes, were 0.5 eV too low on average. About a fifth of the library was added after this comparison: most of its magnets, ordered alloys and semimetals, every crystal of over 24 atoms, and those with Pr, Nd or a noble gas. Eleven electron barriers with those metals, seven of them Cr's, were then 0.77 eV off, or 0.43 without Cr on BN, which was 2.2 eV too low. Three more were stopped unfinished.", "properties": {"electron barrier": {"bar": "missed, with an error in a change of substrate of 0.63 eV, against a bar of 0.40 and 1.31 for predicting no change", "least_change_taken_as_resolved": "0.65 eV"}, "hole barrier": {"bar": "missed, with an error in a change of substrate of 0.80 eV, against a bar of 0.40 and 1.71 for predicting no change", "least_change_taken_as_resolved": "0.8 eV"}}, "failed": {"a barrier's change between two metals on one substrate": "an error of 0.44 eV, against a bar of 0.40 and 0.38 for predicting no change", "work of separation": "an error in a change of 1.04 J/m², against a bar of 0.45 and 0.54 for predicting no change"}}, "known_limit": "Against measurements of liquid metals on crystals with a gap, this method's works of separation did worse than predicting no change. They are those of ideal, clean faces, and can be many times the measured ones, above all on diamond, SiC and nitrides.", "warnings": ["RbNdS₂'s bare levels, and so the dipole, are those of its partly filled plane, and may be far from a real surface's.", "The 4f electrons of Nd are held in the core, as for a trivalent atom, by pslibrary's PAW files with an added f projector that was set by agreement with VASP.", "In real RbNdS₂, 4f levels can lie inside this gap, which may then be narrower, and neither code has them.", "Nothing tests whether the two crystals would react, or whether this interface could be grown. Other faces, endings or oxygen contents can give very different values."], "caution": "Some of these results are doubtful; see the notes after them.", "substrate": {"formula": "RbNdS2", "space_group": "R-3m", "lattice_lengths_A": [4.196, 4.196, 22.913], "face": "(0001)", "cells_in_the_ending": 2, "outer_planes_before_relaxing": "Rb, S₂ at 2.3 Å", "hse06_gap_eV": 3.08, "r2scan_rvv10_gap_without_spin_orbit_coupling_eV": 2.53, "spin_orbit_coupling_included": true, "bare_ionisation_energy_eV": 2.47, "bare_electron_affinity_eV": -0.61}, "film": {"formula": "Ni", "space_group": "Fm-3m", "lattice_lengths_A": [3.469, 3.469, 3.469], "face": "(111)", "cells_in_the_ending": 1, "outer_planes_before_relaxing": "Ni, Ni at 2.0 Å", "note": "The lattice lengths are the unstrained crystal's, and the bare levels the strained film's.", "bare_work_function_eV": 5.05}, "fit": "6 cells of Ni(111) on 2 of RbNdS₂(0001), with [1-21] along [11-20], in 30.5 Å² and 60 atoms; the film is strained by −1.2% and −1.2% in the plane and +1.4% along its normal", "values": {"electron_barrier_eV": 2.8, "hole_barrier_eV": 0.28, "work_of_separation_J_per_m2": 0.35, "shortest_distance_across_A": 3.31, "interface_dipole_eV": 2.86}, "standard_errors": {"electron_barrier_eV": 0.2, "hole_barrier_eV": 0.2, "interface_dipole_eV": 0.2}, "definitions": {"electron_barrier_eV": "The substrate's conduction edge less the Fermi level.", "hole_barrier_eV": "The Fermi level less the substrate's valence edge.", "work_of_separation_J_per_m2": "The energy to part the interface into two relaxed slabs, with the film still strained.", "shortest_distance_across_A": "The shortest distance between an atom of the substrate and one of the film.", "interface_dipole_eV": "How far joining raises the film's levels against the substrate's, from where a common vacuum level puts them.", "standard_errors": "Rough allowances for tied endings, a field in a slab, charge in r²SCAN's bands or a semimetal's gap on the k-mesh. They aren't statistical, and leave out the method's own error."}, "search": ["the learned potential PET-MAD, with D3's dispersion, relaxed 32 placings, and has a work of separation of 0.55 J/m² for this one", "RbNdS₂(0001) is made neutral by a partly filled outer plane, and ends, before relaxing and in 2 cells of its face, in Rb, S₂ at 2.3 Å", "the potential has no spin, and was given La in place of Nd", "in the search, ferromagnetic Ni kept its bulk's structure throughout"], "other_endings": [], "bonding": "shortest distance across 3.31 Å (Ni–Rb, the film's atom first); contacts within 1.17 times their covalent radii and 0.7 Å of both atoms' shortest: Ni–Rb 9.8 per nm² at 3.31–3.99 Å", "structure": {"cell_A": [[-2.098, 3.634, 0.0], [-6.294, -3.634, 0.0], [0.0, 0.0, 50.4]], "symbols": "Rb S S Nd Nd S S Rb Rb S S Nd Nd S S Rb Rb S S Nd Nd S S Rb Ni Ni Ni Ni Ni Ni Ni Ni Ni Ni Ni Ni Ni Ni Ni Ni Ni Ni Ni Ni Ni Ni Ni Ni Ni Ni Ni Ni Ni Ni Ni Ni Ni Ni Ni Ni", "substrate_atoms": 24, "positions_from_the_learned_potential_A": [[-4.23, -0.02, 7.27], [-6.28, -1.2, 9.3], [-2.13, -1.22, 9.26], [-2.09, 1.22, 10.81], [-4.22, -2.43, 10.88], [-4.18, 0.01, 12.42], [-0.02, -0.01, 12.42], [-4.2, 2.42, 14.68], [-6.29, -1.21, 14.68], [-6.29, 1.21, 16.97], [-2.1, 1.21, 16.97], [-8.39, -0.0, 18.5], [-4.2, -0.0, 18.5], [-4.2, 2.42, 20.02], [-6.29, -1.21, 20.02], [-2.1, 1.21, 22.32], [-6.29, 1.21, 22.32], [-4.22, -0.0, 24.5], [-6.28, -3.62, 24.51], [-6.31, -1.21, 26.16], [-2.09, -1.2, 26.08], [-2.12, 1.21, 27.59], [-4.18, -2.4, 27.64], [-4.18, 0.04, 29.78], [-1.54, 0.04, 43.13], [-0.84, 1.25, 41.1], [-0.14, 0.04, 39.07], [-1.54, 0.04, 37.04], [-0.84, 1.25, 35.01], [-0.14, 0.04, 32.98], [-3.64, -1.17, 43.13], [-2.94, 0.04, 41.1], [-2.24, -1.17, 39.07], [-3.64, -1.17, 37.04], [-2.94, 0.04, 35.01], [-2.24, -1.17, 32.98], [-3.64, 1.25, 43.13], [-2.94, 2.46, 41.1], [-2.24, 1.25, 39.07], [-3.64, 1.25, 37.04], [-2.94, 2.46, 35.01], [-2.24, 1.25, 32.98], [-5.74, -2.38, 43.13], [-5.04, -1.17, 41.1], [-4.34, -2.38, 39.07], [-5.74, -2.38, 37.04], [-5.04, -1.17, 35.01], [-4.34, -2.38, 32.98], [-5.74, 0.04, 43.13], [-5.04, 1.25, 41.1], [-4.34, 0.04, 39.07], [-5.74, 0.04, 37.04], [-5.04, 1.25, 35.01], [-4.34, 0.04, 32.98], [-1.54, 2.46, 43.13], [-7.14, 0.04, 41.1], [-6.44, -1.17, 39.07], [-1.54, 2.46, 37.04], [-7.14, 0.04, 35.01], [-6.44, -1.17, 32.98]], "relaxed_positions_A": [[-4.23, -0.02, 7.27], [-6.28, -1.2, 9.3], [-2.13, -1.22, 9.26], [-2.09, 1.22, 10.81], [-4.22, -2.43, 10.88], [-4.18, 0.01, 12.42], [-0.02, -0.01, 12.42], [-4.2, 2.42, 14.68], [-6.29, -1.21, 14.68], [-6.29, 1.21, 16.97], [-2.1, 1.21, 16.97], [-8.39, 0.0, 18.5], [-4.2, 0.0, 18.5], [-4.2, 2.42, 20.02], [-6.29, -1.21, 20.02], [-2.1, 1.21, 22.32], [-6.29, 1.21, 22.32], [-4.22, -0.01, 24.57], [-6.28, -3.62, 24.59], [-6.31, -1.22, 26.17], [-2.09, -1.2, 26.09], [-2.13, 1.2, 27.58], [-4.17, -2.4, 27.63], [-4.18, 0.03, 29.74], [-1.55, 0.05, 43.09], [-0.85, 1.26, 41.06], [-0.15, 0.05, 39.03], [-1.55, 0.04, 37.02], [-0.84, 1.25, 35.0], [-0.15, 0.04, 33.0], [-3.65, -1.16, 43.09], [-2.95, 0.05, 41.06], [-2.25, -1.16, 39.03], [-3.65, -1.17, 37.02], [-2.94, 0.04, 35.02], [-2.25, -1.17, 33.02], [-3.65, 1.26, 43.09], [-2.95, 2.47, 41.06], [-2.25, 1.26, 39.03], [-3.64, 1.25, 37.02], [-2.94, 2.46, 35.01], [-2.25, 1.25, 33.01], [-5.75, -2.38, 43.09], [-5.05, -1.16, 41.06], [-4.35, -2.38, 39.03], [-5.74, -2.38, 37.02], [-5.04, -1.18, 35.01], [-4.34, -2.38, 33.01], [-5.75, 0.05, 43.09], [-5.05, 1.26, 41.06], [-4.35, 0.05, 39.03], [-5.74, 0.04, 37.02], [-5.04, 1.25, 35.02], [-4.34, 0.04, 33.04], [-1.55, 2.47, 43.09], [-7.15, 0.05, 41.06], [-6.45, -1.16, 39.03], [-1.55, 2.46, 37.02], [-7.14, 0.04, 35.0], [-6.44, -1.17, 33.01]], "largest_force_eV_per_A": 0.023}, "notes_on_the_results": {"warnings": ["The Fermi level has reached r²SCAN's own valence band, whose carriers hold it back, so the barriers are less sure. The edges are read just behind the relaxed atoms."]}, "run_times": ["structure search with the learned potential PET-MAD and D3 (60 atoms): 104 s on 16 vCPUs (AMD EPYC).", "r²SCAN+rVV10 potentials and edges of a bulk crystal in our DFT code (4 atoms): 6 s on 16 vCPUs (AMD EPYC).", "HSE06 band edges of a bulk crystal in our DFT code (4 atoms): 14 s on 16 vCPUs (AMD EPYC).", "r²SCAN+rVV10 relaxation of a slab in our DFT code, 3 runs (24 to 60 atoms): 40 to 239 s each on 16 vCPUs (AMD EPYC).", "r²SCAN+rVV10 single point of a slab in our DFT code, 3 runs (24 to 60 atoms): 28 to 1,492 s each on 16 vCPUs (AMD EPYC, Intel Xeon)."]}